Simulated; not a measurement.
{"series": "Adsorption of the compounds MMe3 on hydroxylated hexagonal La₂O₃(0001), with 10.0 OH per nm²", "what_changes": "the central atom M", "about": "These values are gathered from the members' own records, and the series may have further members that aren't given here. A pair of members is compared in the methods that have both. The methods disagree on it if two put it in opposite orders, each by more than any stated margin, and it's otherwise too close to tell if one is within that margin. Signs are counted likewise. A percentage is null where the mean size is within the margin. Agreement between methods doesn't show that they're right.", "quantities": [{"quantity": "adsorption energy, in eV", "methods_and_checks": ["Plane-wave PAW DFT, with one adsorbate in a periodic slab's cell. A learned potential proposed the poses, r²SCAN+rVV10 relaxed the best, and the other functionals took its lowest structure, which they relaxed again on metals and left as it was elsewhere, so another form may be lower in them. Each value is for the lowest structure found in which the adsorbate stays whole, counted from the clean slab and the free adsorbate, and is negative for binding. A member that reacted in every start, or in effect in its lowest structure, is missing. Reactions weren't searched for and no barrier was calculated, so a member with no remark on a lower product may be only metastable too. Members can also differ in their cell, as each one's coverage shows, and unlike surfaces in their slab's thickness and in how fully they're ended."], "members": [{"member": "AlMe3", "note": "0.8 per nm²; Al bonded to the surface's O at 1.80 Å, with 3 La–O bonds of the slab opened; counted from a metastable form of the clean slab; counted from the monomer, though its vapour can be largely dimers; its class is unchecked against measurements", "r²SCAN+rVV10": -2.33, "rev-vdW-DF2": -1.9, "RPBE-D3": -1.8, "HSE06-D3": -2.41, "ωB97M-V": -2.38}, {"member": "GaMe3", "note": "0.8 per nm²; Ga bonded to the surface's O at 1.99 Å, with 1 La–O bond of the slab opened; counted from a metastable form of the clean slab; its class is unchecked against measurements", "r²SCAN+rVV10": -1.66, "rev-vdW-DF2": -1.35, "RPBE-D3": -1.48, "HSE06-D3": -1.79, "ωB97M-V": -1.64}, {"member": "InMe3", "note": "0.8 per nm²; In bonded to the surface's O at 2.21 Å, with 1 La–O bond of the slab opened; counted from a metastable form of the clean slab; its class is unchecked against measurements", "r²SCAN+rVV10": -1.61, "rev-vdW-DF2": -1.31, "RPBE-D3": -1.41, "HSE06-D3": -1.75, "ωB97M-V": -1.61}], "agreement": {"margin": 0.05, "all methods": {"on_each_member's_sign": {"agree": 3, "disagree": 0}, "on_each_pair's_order": {"agree": 2, "disagree": 0, "too_close_to_tell": 1}}, "rev-vdW-DF2 against r²SCAN+rVV10": {"on_each_member's_sign": {"agree": 3, "disagree": 0}, "on_each_pair's_order": {"agree": 2, "disagree": 0, "too_close_to_tell": 1}, "mean_difference": 0.347, "mean_absolute_difference_as_percent_of_the_mean_size": 18.6, "mean_absolute_difference_in_changes_between_members_as_percent_of_their_mean_size": 18.1}, "RPBE-D3 against r²SCAN+rVV10": {"on_each_member's_sign": {"agree": 3, "disagree": 0}, "on_each_pair's_order": {"agree": 2, "disagree": 0, "too_close_to_tell": 1}, "mean_difference": 0.303, "mean_absolute_difference_as_percent_of_the_mean_size": 16.3, "mean_absolute_difference_in_changes_between_members_as_percent_of_their_mean_size": 48.6}, "HSE06-D3 against r²SCAN+rVV10": {"on_each_member's_sign": {"agree": 3, "disagree": 0}, "on_each_pair's_order": {"agree": 2, "disagree": 0, "too_close_to_tell": 1}, "mean_difference": -0.117, "mean_absolute_difference_as_percent_of_the_mean_size": 6.3, "mean_absolute_difference_in_changes_between_members_as_percent_of_their_mean_size": 8.3}, "ωB97M-V against r²SCAN+rVV10": {"on_each_member's_sign": {"agree": 3, "disagree": 0}, "on_each_pair's_order": {"agree": 2, "disagree": 0, "too_close_to_tell": 1}, "mean_difference": -0.01, "mean_absolute_difference_as_percent_of_the_mean_size": 1.2, "mean_absolute_difference_in_changes_between_members_as_percent_of_their_mean_size": 9.7}}}]}